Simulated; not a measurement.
{"formula": "RbGd(SeO4)2", "space_group": "C2/m", "property": "magnetic ordering temperature, exchange couplings and magnons", "method": {"name": "r²SCAN fit to collinear orders' energies, with a classical Monte Carlo", "program": "The DFT code and UppASD 6.0.2", "known_error": "Our tests had too few crystals with such spins to give its error."}, "notes": ["These values belong to the calculated collinear order, which may well not be the real one, and another order would have others.", "The couplings are from the energies of collinear orders, with the relaxed crystal held. 10 runs were made, in cells of up to 24 atoms. The k-meshes have 24 to 36 points.", "The model leaves out anisotropy, which can hold a collinear order against a small gain.", "The Curie–Weiss temperature is much rougher than an ordering temperature, and can have the wrong sign where couplings compete.", "A coupling's neighbours are the number of such pairs that an atom of its first site has, on average.", "With the same couplings, quantum spins S would have mean-field and Curie–Weiss temperatures (S + 1)/S times as large as these classical ones.", "The model leaves out the spins' dipolar energy, which matters where they order at a few kelvin.", "The remaining notes are on the crystal's structure and ground state.", "The gap in r²SCAN is typically 20 to 30% too narrow, by our tests.", "r²SCAN can choose the wrong magnetic order, or give one to a crystal that really has none."], "caution": "Some of these results are doubtful; see the notes after them.", "structure": {"cell": {"a": 9.061, "b": 5.788, "c": 8.591, "beta": 93.74}, "sites": [["Rb", "2a", 0, 0, 0], ["Gd", "2c", 0, 0, 0.5], ["Se", "4i", 0.3725, 0, 0.7185], ["O", "4i", 0.2438, 0, 0.5737], ["O", "4i", 0.3093, 0, 0.8898], ["O", "8j", 0.0239, 0.2685, 0.3051]], "relaxed_in": "r²SCAN", "starting_structure": "a guess, made by putting other elements into another crystal's structure, and relaxing or resizing it with learned potentials"}, "values": {"curie_temperature_K": null, "mean_field_temperature_K": null, "curie_weiss_temperature_K": -0.43, "model_keeps_the_order": false, "magnon_bandwidth_meV": null, "mean_spins_with_what_they_induce_μB": {"Gd": 7.0}, "chief_couplings": [{"pair": "Gd–Gd", "distance_Å": 5.38, "neighbours": 4, "J_meV": -0.01}, {"pair": "Gd–Gd", "distance_Å": 5.79, "neighbours": 2, "J_meV": -0.03}]}, "ground_state": {"method": "r²SCAN", "program": "dft", "energy_above_hull_meV_per_atom": 0, "magnetic_order": "ferromagnetic", "kind_of_order_is_decided_in_this_method": false}, "notes_on_the_results": {"notes": ["They are fitted to E = −Σ J e·e over pairs of unit vectors, so a positive J favours parallel spins. There are 3 couplings, out to 8.6 Å, which take in those of longer bonds. Of the couplings, 1 is too small to tell from none, and taken as none. The fit misses the energies by 0.00 meV per spin, where those energies span 0.08 meV per spin. One of the orders lies 0.08 meV per spin below the calculated order.", "All of one atom's couplings add up to: Gd −0.11 meV.", "Cooled in UppASD, the model ends in a spiral or canted state, 0.09 meV per spin below this order. In that state the Gd–Gd pairs at 5.38 Å that are parallel in this order have a mean cosine of −0.26, and the Gd–Gd pairs at 5.79 Å that are parallel in this order have a mean cosine of −0.86.", "In a classical Monte Carlo (UppASD) the cooled state orders at 0.06 K, against 0.24 K in mean field. Since that state isn't the collinear order that was calculated, neither of its temperatures is given as a value. In one direction its order has next to no stiffness, since its layers or chains are hardly coupled or since couplings cancel, and a lone layer or chain of such spins never quite orders. So the Monte Carlo's figure is only an estimate: the temperature at which the order spreads across the finite sample that was simulated, or across one of its layers. Whether and where the real crystal orders would depend on its anisotropy and on quantum fluctuations, which are left out.", "The remaining notes are on the crystal's structure and ground state.", "Learned potentials relaxed some other structures of this formula and put them higher, and DFT didn't calculate them, so one may still be lower.", "The magnetic order is undecided, since the lowest states are too close to rank with confidence.", "The gap depends on the order: in r²SCAN and on the same k-points, another state, with opposed spins and no net moment, has a gap that is 0.07 eV wider."]}, "run_times": {"this_property": ["r²SCAN single point, 10 runs (24 atoms, spin-polarised): from 10 s (24 k-points) to 14 s (36 k-points) on 16 vCPUs, summing to 2.1 min.", "UppASD, classical Heisenberg Monte Carlo temperature scan with the model's ground state (1 spin and 3 couplings per cell, supercells of some thousands of spins): 33 s on 16 vCPUs (AMD EPYC).", "Together these used 42 vCPU-minutes."]}}